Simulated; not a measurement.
{"material": "I222 Ag₂BaSnSe₄(001) on R-3c Ga₂O₃(01-12)", "family": "junctions of semiconductors and insulators", "design": {"substrate": "Ga2O3 R-3c", "film": "Ag2BaSnSe4", "fit": 1}, "method": "One abrupt interface between two stoichiometric slabs in vacuum, at 0 K, with the film strained to the substrate. Indices are on the axes of each space group's standard setting. Each crystal was relaxed beforehand in r²SCAN+rVV10 in VASP. The learned potential PET-MAD ranked its faces and endings, and with D3 chose the arrangement, and but for magnetic metals and some other magnets set the film's thinning and inner displacements and each slab's far face, which DFT holds as they are. r²SCAN+rVV10 in our DFT code (PAW, 480 eV, dipole correction) relaxed up to 6 Å on each side of the interface, and the same atoms of each slab alone, for up to three pairs of endings. The values are those of the pair with the highest work of separation less the cost of its two cuts, which is the potential's less what the bare slabs gain in DFT. Band edges are those of the unstrained bulk crystals in HSE06, plus any spin–orbit shift from r²SCAN in VASP, lined up by the atoms' potentials in each slab's middle, and followed to the interface along any field there.", "check_against_measurements": {"summary": "The valence offsets were compared with published measurements on 103 pairs, whatever face was measured, and the conduction offsets on 40, many of them derived from measured gaps. They were 0.91 and 0.93 eV off (root mean square). Half of the valence offsets were within 0.38 eV, but 19 missed by over 1 eV, and the worst by 3.9 eV. Sorted afterwards, those with a face that is said to be made neutral by a partly filled plane, or with a warning of a field, did no better than predicting no change, and those with a gap of over 6 eV were about 1.2 eV off. The work and the dipole are unchecked. About a fifth of the library was added after this comparison: most of its magnets, ordered alloys and semimetals, every crystal of over 24 atoms, and those with Pr, Nd or a noble gas.", "properties": {"valence offset": {"bar": "missed, with a mean error in a change of 0.92 eV, against a bar of 0.35 and 1.76 for predicting no change", "least_change_taken_as_resolved": "0.95 eV"}, "conduction offset": {"bar": "missed, with a mean error in a change of 0.70 eV, against a bar of 0.35 and 1.42 for predicting no change", "least_change_taken_as_resolved": "0.95 eV"}}}, "known_limit": "Our DFT code often warns that a k-mesh, which is shifted off Γ, lacks the crystal's symmetry. For 107 bulk crystals with that warning, the HSE06 gaps were within 0.1 eV of VASP's. Its effect on the slabs is untested.", "warnings": ["Nothing tests how far the two crystals would react in time, or whether this interface could be grown. Other faces, endings or oxygen contents can give very different values."], "caution": "Some of these results are doubtful; see the notes after them.", "substrate": {"formula": "Ga2O3", "space_group": "R-3c", "lattice_lengths_A": [4.985, 4.985, 13.421], "face": "(01-12)", "cells_in_the_ending": 1, "outer_planes_before_relaxing": "O₂, Ga₂ at 0.3 Å, O₂ at 1.1 Å, Ga₂ at 1.9 Å", "on_the_relaxed_bare_face": "each element's outermost atom lies at a depth of 0.0 Å for O and 0.4 Å for Ga", "hse06_gap_eV": 4.63, "r2scan_rvv10_gap_without_spin_orbit_coupling_eV": 3.53, "spin_orbit_coupling_included": true, "bare_ionisation_energy_eV": 8.14, "bare_electron_affinity_eV": 3.51}, "film": {"formula": "Ag2BaSnSe4", "space_group": "I222", "lattice_lengths_A": [7.139, 7.479, 8.349], "face": "(001)", "cells_in_the_ending": 1, "outer_planes_before_relaxing": "AgSe₂, BaSn at 1.5 Å, AgSe₂ at 3.0 Å", "on_the_relaxed_bare_face": "each element's outermost atom lies at a depth of 0.0 Å for Se, 0.2 Å for Ag, 1.3 Å for Sn and 1.5 Å for Ba", "note": "The lattice lengths are the unstrained crystal's, and the bare levels the strained film's.", "hse06_gap_eV": 0.87, "r2scan_rvv10_gap_without_spin_orbit_coupling_eV": 0.39, "spin_orbit_coupling_included": true, "bare_ionisation_energy_eV": 4.82, "bare_electron_affinity_eV": 3.94}, "fit": "1 cell of Ag₂BaSnSe₄(001) on 2 of Ga₂O₃(01-12), with [010] along [20-2-1], in 53.0 Å² and 148 atoms; the film is strained by +3.7% and −4.2% in the plane and +0.6% along its normal", "values": {"valence_offset_eV": 3.75, "conduction_offset_eV": -0.01, "work_of_separation_J_per_m2": 0.84, "shortest_distance_across_A": 2.19, "interface_dipole_eV": 0.42, "alignment": "between types I and II, as the two conduction edges are nearly level"}, "standard_errors": {}, "definitions": {"valence_offset_eV": "The film's valence edge less the substrate's.", "conduction_offset_eV": "The film's conduction edge less the substrate's.", "work_of_separation_J_per_m2": "The energy to part the interface into two relaxed slabs, with the film still strained.", "shortest_distance_across_A": "The shortest distance between an atom of the substrate and one of the film.", "interface_dipole_eV": "How far joining raises the film's levels against the substrate's, from where a common vacuum level puts them."}, "search": ["the learned potential PET-MAD, with D3's dispersion, relaxed 32 placings, and has a work of separation of 0.87 J/m² for this one", "Ga₂O₃ ends, before relaxing and in one cell of its face, in O₂, Ga₂ at 0.3 Å, O₂ at 1.1 Å, Ga₂ at 1.9 Å", "Ag₂BaSnSe₄ ends, before relaxing and in one cell of its face, in AgSe₂, BaSn at 1.5 Å, AgSe₂ at 3.0 Å", "Ag₂BaSnSe₄ is chiral, and the search may have laid it in either hand"], "other_endings": [], "bonding": "shortest distance across 2.19 Å (Sn–O, the film's atom first); contacts within 1.17 times their covalent radii and 0.7 Å of both atoms' shortest: Sn–O 1.9 per nm² at 2.19 Å, Se–Ga 3.8 per nm² at 2.41–2.45 Å, Ba–O 1.9 per nm² at 2.76 Å", "structure": {"cell_A": [[4.985, 5.32, 0.0], [-4.985, 5.32, 0.0], [0.0, 0.0, 56.0]], "symbols": "O O Ga Ga O O Ga Ga O O O O Ga Ga O O Ga Ga O O O O Ga Ga O O Ga Ga O O O O Ga Ga O O Ga Ga O O O O Ga Ga O O Ga Ga O O O O Ga Ga O O Ga Ga O O O O Ga Ga O O Ga Ga O O O O Ga Ga O O Ga Ga O O O O Ga Ga O O Ga Ga O O O O Ga Ga O O Ga Ga O O Ag Se Se Ba Sn Se Se Ag Ag Se Se Ba Sn Se Se Ag Ag Se Se Ba Sn Se Se Ag Ag Se Se Ba Sn Se Se Ag Ag Se Se Ba Sn Se Se Ag Ag Se Se Ba Sn Se Se Ag", "substrate_atoms": 100, "positions_from_the_learned_potential_A": [[0.73, 3.52, 7.02], [-3.22, 6.18, 7.02], [2.32, 2.64, 7.45], [-4.81, 5.3, 7.44], [-0.96, 6.75, 8.01], [3.45, 4.09, 8.01], [-0.04, 8.25, 8.82], [-2.45, 5.59, 8.82], [1.71, 2.19, 9.25], [0.78, 4.85, 9.25], [-1.72, 5.75, 10.61], [-0.77, 8.41, 10.61], [0.0, 10.3, 10.98], [-2.49, 7.65, 10.98], [1.51, 3.79, 11.73], [0.98, 1.13, 11.73], [2.49, 5.26, 12.5], [-0.0, 7.92, 12.5], [-0.76, 9.82, 12.84], [-1.74, 7.16, 12.84], [0.76, 2.76, 14.26], [-3.25, 5.42, 14.26], [-2.49, 7.32, 14.6], [-0.0, 9.98, 14.6], [-0.98, 6.13, 15.36], [-1.51, 8.79, 15.36], [-0.0, 7.6, 16.13], [2.49, 4.94, 16.13], [-3.25, 6.84, 16.47], [0.76, 4.18, 16.47], [3.25, 5.1, 17.89], [-0.76, 7.76, 17.89], [-0.0, 9.65, 18.23], [-2.49, 6.99, 18.23], [1.51, 3.13, 19.01], [-4.0, 5.79, 19.01], [2.48, 4.61, 19.76], [0.01, 7.28, 19.72], [-0.77, 9.18, 20.13], [-1.71, 6.49, 20.07], [0.77, 2.04, 21.49], [1.71, 4.78, 21.53], [-2.47, 6.67, 21.77], [-0.06, 9.36, 21.9], [-1.08, 5.53, 22.72], [-1.58, 8.1, 22.62], [0.07, 7.0, 23.21], [2.36, 4.29, 23.43], [-3.48, 6.14, 24.09], [0.66, 3.46, 23.63], [0.73, 8.84, 7.02], [1.76, 6.18, 7.02], [2.32, 7.96, 7.45], [0.18, 5.3, 7.44], [-0.96, 1.43, 8.01], [-1.53, 4.09, 8.01], [-0.04, 2.93, 8.82], [2.54, 5.59, 8.82], [1.71, 7.51, 9.25], [-4.2, 4.85, 9.25], [3.26, 5.75, 10.61], [-0.77, 3.09, 10.61], [0.0, 4.99, 10.98], [2.49, 7.65, 10.98], [-3.47, 3.79, 11.73], [0.98, 6.45, 11.73], [-2.49, 5.26, 12.5], [-0.0, 2.6, 12.5], [-0.76, 4.5, 12.84], [3.25, 7.16, 12.84], [0.76, 8.08, 14.26], [1.74, 5.42, 14.26], [2.49, 7.32, 14.6], [-0.0, 4.66, 14.6], [4.01, 6.13, 15.36], [-1.51, 3.47, 15.36], [-0.0, 2.28, 16.13], [-2.49, 4.94, 16.13], [1.74, 6.84, 16.47], [0.76, 9.5, 16.47], [-1.74, 5.1, 17.89], [-0.76, 2.44, 17.89], [-0.0, 4.33, 18.23], [2.49, 6.99, 18.23], [1.51, 8.46, 19.0], [0.98, 5.79, 18.99], [-2.51, 4.61, 19.76], [-0.01, 1.95, 19.74], [-0.78, 3.85, 20.15], [3.25, 6.5, 20.11], [0.77, 7.39, 21.45], [-3.27, 4.81, 21.57], [2.49, 6.63, 21.86], [-0.07, 4.07, 21.9], [3.94, 5.5, 22.74], [-1.57, 2.78, 22.67], [0.05, 1.68, 23.25], [-2.64, 4.26, 23.43], [1.6, 6.11, 23.86], [0.66, 8.76, 23.65], [-0.63, 9.28, 48.75], [-1.01, 1.1, 48.98], [-0.27, 6.81, 48.98], [-3.13, 6.62, 47.31], [1.85, 6.62, 47.6], [1.81, 4.52, 46.1], [-3.08, 3.4, 46.1], [-0.64, 9.28, 45.79], [-0.64, 3.96, 44.82], [-1.08, 6.59, 44.73], [-0.19, 1.33, 44.73], [1.85, 6.62, 43.27], [-3.13, 6.62, 43.26], [-3.14, 4.5, 41.85], [1.86, 3.42, 41.85], [-0.64, 3.96, 41.76], [-0.64, 9.28, 40.55], [-1.1, 1.23, 40.56], [-0.18, 6.69, 40.56], [-3.13, 6.62, 39.07], [1.85, 6.62, 39.06], [1.85, 4.5, 37.65], [-3.12, 3.42, 37.65], [-0.64, 9.28, 37.55], [-0.64, 3.96, 36.35], [-1.1, 6.55, 36.36], [-0.18, 1.37, 36.36], [1.85, 6.62, 34.87], [-3.13, 6.62, 34.86], [-3.14, 4.5, 33.45], [1.86, 3.42, 33.44], [-0.64, 3.96, 33.35], [-0.64, 9.28, 32.15], [-1.1, 1.23, 32.15], [-0.18, 6.69, 32.15], [-3.13, 6.62, 30.67], [1.85, 6.62, 30.65], [1.99, 4.47, 29.33], [-3.01, 3.44, 29.3], [-0.52, 9.29, 28.33], [-0.53, 4.01, 28.74], [-1.07, 6.65, 28.15], [0.05, 1.2, 27.54], [1.79, 6.67, 26.49], [-2.8, 6.51, 26.09], [-1.89, 4.14, 25.74], [3.15, 3.64, 25.68], [0.55, 3.62, 26.1]], "relaxed_positions_A": [[0.73, 3.52, 7.02], [-3.22, 6.18, 7.02], [2.32, 2.64, 7.45], [-4.81, 5.3, 7.44], [-0.96, 6.75, 8.01], [3.45, 4.09, 8.01], [-0.04, 8.25, 8.82], [-2.45, 5.59, 8.82], [1.71, 2.19, 9.25], [0.78, 4.85, 9.25], [-1.72, 5.75, 10.61], [-0.77, 8.41, 10.61], [0.0, 10.3, 10.98], [-2.49, 7.65, 10.98], [1.51, 3.79, 11.73], [0.98, 1.13, 11.73], [2.49, 5.26, 12.5], [0.0, 7.92, 12.5], [-0.76, 9.82, 12.84], [-1.74, 7.16, 12.84], [0.76, 2.76, 14.26], [-3.25, 5.42, 14.26], [-2.49, 7.32, 14.6], [0.0, 9.98, 14.6], [-0.98, 6.13, 15.36], [-1.51, 8.79, 15.36], [0.0, 7.6, 16.13], [2.49, 4.94, 16.13], [-3.25, 6.84, 16.47], [0.76, 4.18, 16.47], [3.25, 5.1, 17.89], [-0.76, 7.76, 17.89], [0.0, 9.65, 18.23], [-2.49, 6.99, 18.23], [1.51, 3.14, 18.99], [-4.0, 5.8, 18.99], [2.48, 4.61, 19.76], [0.01, 7.27, 19.72], [-0.76, 9.18, 20.12], [-1.72, 6.5, 20.06], [0.78, 2.04, 21.47], [1.72, 4.77, 21.51], [-2.47, 6.67, 21.79], [-0.06, 9.37, 21.9], [-1.07, 5.53, 22.69], [-1.57, 8.12, 22.6], [0.06, 7.01, 23.2], [2.37, 4.29, 23.46], [-3.43, 6.15, 24.01], [0.66, 3.47, 23.61], [0.73, 8.84, 7.02], [1.76, 6.18, 7.02], [2.32, 7.96, 7.45], [0.18, 5.3, 7.44], [-0.96, 1.43, 8.01], [-1.53, 4.09, 8.01], [-0.04, 2.93, 8.82], [2.54, 5.59, 8.82], [1.71, 7.51, 9.25], [-4.2, 4.85, 9.25], [3.26, 5.75, 10.61], [-0.77, 3.09, 10.61], [0.0, 4.99, 10.98], [2.49, 7.65, 10.98], [-3.47, 3.79, 11.73], [0.98, 6.45, 11.73], [-2.49, 5.26, 12.5], [0.0, 2.6, 12.5], [-0.76, 4.5, 12.84], [3.25, 7.16, 12.84], [0.76, 8.08, 14.26], [1.74, 5.42, 14.26], [2.49, 7.32, 14.6], [0.0, 4.66, 14.6], [4.01, 6.13, 15.36], [-1.51, 3.47, 15.36], [0.0, 2.28, 16.13], [-2.49, 4.94, 16.13], [1.74, 6.84, 16.47], [0.76, 9.5, 16.47], [-1.74, 5.1, 17.89], [-0.76, 2.44, 17.89], [0.0, 4.33, 18.23], [2.49, 6.99, 18.23], [1.51, 8.47, 18.98], [0.98, 5.8, 18.97], [-2.5, 4.6, 19.77], [-0.01, 1.95, 19.75], [-0.76, 3.86, 20.13], [3.25, 6.51, 20.1], [0.77, 7.39, 21.44], [-3.26, 4.8, 21.55], [2.48, 6.63, 21.88], [-0.05, 4.07, 21.9], [3.95, 5.51, 22.72], [-1.56, 2.79, 22.64], [0.06, 1.7, 23.24], [-2.62, 4.26, 23.43], [1.62, 6.13, 23.8], [0.67, 8.77, 23.62], [-0.65, 9.27, 48.75], [-1.02, 1.1, 48.98], [-0.29, 6.8, 48.98], [-3.15, 6.61, 47.32], [1.84, 6.61, 47.61], [1.79, 4.51, 46.1], [-3.1, 3.39, 46.11], [-0.65, 9.27, 45.8], [-0.66, 3.95, 44.82], [-1.1, 6.58, 44.74], [-0.21, 1.32, 44.74], [1.84, 6.61, 43.28], [-3.15, 6.61, 43.26], [-3.16, 4.49, 41.85], [1.85, 3.42, 41.85], [-0.66, 3.95, 41.76], [-0.66, 9.27, 40.56], [-1.11, 1.22, 40.56], [-0.2, 6.68, 40.56], [-3.15, 6.61, 39.07], [1.84, 6.61, 39.06], [1.83, 4.49, 37.65], [-3.14, 3.42, 37.65], [-0.66, 9.27, 37.56], [-0.66, 3.95, 36.36], [-1.11, 6.54, 36.36], [-0.2, 1.36, 36.36], [1.84, 6.61, 34.87], [-3.15, 6.61, 34.86], [-3.16, 4.49, 33.45], [1.85, 3.42, 33.45], [-0.66, 3.95, 33.36], [-0.66, 9.27, 32.15], [-1.11, 1.22, 32.16], [-0.2, 6.68, 32.16], [-3.15, 6.61, 30.67], [1.84, 6.61, 30.66], [2.0, 4.48, 29.29], [-2.98, 3.41, 29.28], [-0.5, 9.27, 28.47], [-0.52, 4.05, 28.82], [-1.09, 6.64, 28.14], [0.03, 1.15, 27.47], [1.77, 6.68, 26.51], [-2.79, 6.49, 26.08], [-1.85, 4.14, 25.72], [3.17, 3.65, 25.68], [0.57, 3.57, 26.2]], "largest_force_eV_per_A": 0.043}, "notes_on_the_results": {"warnings": ["The slab of Ag₂BaSnSe₄ carries a field, by which its levels are put 0.17 eV lower at the interface than in its middle. The values are less sure for that.", "The joined cell has rearranged, moving an atom of Ag in Ag₂BaSnSe₄ by 1.8 Å, and another search could end elsewhere."]}, "run_times": ["structure search with the learned potential PET-MAD and D3 (148 atoms): 518 s on 16 vCPUs (AMD EPYC).", "r²SCAN+rVV10 potentials and edges of a bulk crystal in our DFT code, 2 runs (8 to 10 atoms): 5 to 8 s each on 16 vCPUs (AMD EPYC).", "HSE06 band edges of a bulk crystal in our DFT code, 2 runs (8 to 10 atoms): 7 to 16 s each on 16 vCPUs (AMD EPYC).", "r²SCAN+rVV10 relaxation of a slab in our DFT code, 3 runs (48 to 148 atoms): 43 to 435 s each on 16 vCPUs (AMD EPYC).", "r²SCAN+rVV10 single point of a slab in our DFT code, 3 runs (48 to 148 atoms): 81 to 397 s each on 16 vCPUs (AMD EPYC, Intel Xeon)."]}